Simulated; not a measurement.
{"film": "amorphous In–Ga oxide (In:Ga = 1:2)", "defect": "one H in an oxygen vacancy", "series": "Single H atoms in oxygen vacancies in amorphous In–Ga oxide (In:Ga = 1:2), from site to site", "method": "Plane-wave PAW DFT in our DFT code, at the one k-point (¼, ¼, ¼) and at the film's own fixed lattice. r²SCAN found the structures, with the middle of a smooth cutoff at 330 eV in the searches and then at 540 eV. HSE06, DD-PBE0 and HISS are single points at those structures, at 510 eV. DD-PBE0 has 1/ε∞ = 0.284 of exact exchange, by the film's calculated ε∞, and HISS is a double range-separated hybrid. An even number of electrons was relaxed without spin, and then tested for a lower magnetic state in r²SCAN, but in the hybrids only at saddles with a narrow gap. \"HSE06, relaxed\" is no single point, but has each structure converged again in HSE06. At each charge DFT relaxed starting structures about the site, and for a full shell that stayed there a learned potential proposed more. The lowest form at the site was taken, which needn't be the lowest in the cell. Where hops were searched, it then settled, step by step, into any lower minimum that it reaches with its electrons kept, either over less than 0.2 eV or, if that minimum is no hop away, by a way no higher than its lowest hop. Values are for the settled form unless they say otherwise. Only forms with the H on metal were searched, and a hydroxyl beside trapped electrons may lie lower. Further electrons count as the defect's if a metal within 4.2 Å of the H has a good share of them, so their trap may be a new bond beside it. Some starts at −1 moved metals or an O by 1 to 3 Å to make room for one, and how fast such a form arises is unknown. The learned potential followed up only the first round of those starts, and only where that gave a new or lower form. A hop moves an O or H by over 1.5 Å to another site, or changes what an H is bonded to. It keeps any trapped electrons at every minimum and saddle on its way, and in r²SCAN has a barrier back of at least 0.15 eV. Its barrier is r²SCAN's highest saddle over the start, with no zero-point energy or correction for images. Where it has several, those within 0.1 eV of that one were tested too, and some lower ones, as where its prefactor is large. Its rate adds the waiting time over any of them that lengthens the wait by a quarter or more in some method. An untested one may still be the slowest. A rate is along that one way, and counts no time in any minimum but the start. A hop's end may fall further. A single hop may be undone, so these aren't the activation energies of diffusion. Climbing-image nudged elastic bands (NEBs) ran towards the likeliest neighbouring minima. A saddle was sought at each hump, and any that converged was relaxed down both sides, until saddles, or NEBs with no hump, joined the two ends, or a few rounds had run. The lowest hops found are given, with each sort of end in turn. Rates are from harmonic transition-state theory with quantum modes and no thermal expansion, times Skodje and Truhlar's tunnelling factor for a parabolic barrier. A prefactor is one saddle's rate divided by exp(−barrier/kT), so it includes the zero-point energy, which the barrier leaves out. Every method's rate has r²SCAN's prefactor, in which any other mode within 15 cm⁻¹ of zero counts as 15. The modes are the whole cell's, at the lower cutoff. Structures and charges are r²SCAN's. In, Ga and Zn count as bonded to O within 2.65, 2.35 and 2.5 Å, and to H within 2.45, 2.2 and 2.25. A bond to O is broken or made if it passes that by 0.15 Å on both sides. Coordinates are in Å from the O, the vacant site, the H or the middle of two H.", "film's_making": "The film is modelled by 8 cubic, periodic and stoichiometric cells of 180 atoms, with no surface and no hydrogen of their own. A learned potential cooled each from a melt, at 10 K/ps from 1,900 to 700 K, at no pressure. r²SCAN relaxed the cells to zero pressure, though a cube keeps a shear stress of about 1 GPa, and aged them: it put a vacancy (neutral, and +2) or a proton at each O, or a hydride beside each metal atom, relaxed, undid that and relaxed again, and kept any form that was over 0.04 eV lower with no O–O or metal–metal bond. A wider search can still find lower ones. A sputtered or ALD film isn't made so, and its structure may differ.", "known_errors": "At 34 sites r²SCAN's search was repeated with twice the effort and another seed. Of their 50 lowest barriers, 37 stayed within 0.05 eV. The rest moved by a median of 24%, and three several-fold, mostly as the defect began in another form. At the full cutoff and with opposite finite differences, 12 hops' r²SCAN prefactors moved by 0.08 of a decade (root mean square; 20%), but the harmonic approximation itself wasn't tested. Converged again in cells eight times as large, in r²SCAN at the lower cutoff, 61 barriers moved by 0.10 eV (root mean square; 12% of their mean), and most where the defect rearranges the film widely. Nine more had saddles whose filled level lay over r²SCAN's conduction edge or within 0.3 eV of it, and at least four of those ionised. Even with their electrons kept at the defect, the nine fell by 25% on average (17% in HSE06 at those structures), and two by over 75%. At the same structures, 31 r²SCAN barriers differed in VASP by 0.05 eV (root mean square; 6%). Against the RPA at the same structures, 36 barriers of defects with H were on average 12% lower in r²SCAN, and 7 to 8% in HSE06 and DD-PBE0, while HISS's scattered by 12%. For 24 of bare vacancies, the root mean square difference was 5% in HSE06 and DD-PBE0, 10% in r²SCAN and 14% in HISS.", "lab_check": "We found no measured barrier or rate that is known to be this defect's, so these values are unchecked. Models of films' anneals and transistors' drift that were built on like calculations have missed their tests against measurements.", "cell": {"atoms": "In24 Ga48 O108", "side_Å": 13.07, "film's_density_g/cm³": 5.82}, "site": "cell 6, site 135 (Ga3), an O that was chosen at random, apart from its cell's others", "charges": [{"charge": "+1", "start": {"vacant_O_site_in_the_perfect_film": {"its_metals_(and_how_many_O_each_has)": "Ga at 1.85 Å (4 O), Ga at 1.92 Å (4 O), Ga at 1.94 Å (5 O)", "Bader_charge_e": -1.33, "electron's_potential_energy_over_the_mean_at_O_eV": -0.3}, "hydrogen_is": "H on metal", "hydrogen": [{"nearest_O_Å": 2.691, "its_metals": "Ga at 1.56 Å (3 O)", "Bader_charge_e": -0.39}]}, "search": "36 relaxations at neighbouring places, 22 NEBs and 35 saddles", "ionising": "It can give electrons to the conduction band, as it becomes a hydroxyl. In r²SCAN the lowest such way found has its top 1.63 eV over the start. That is only an upper bound, and has no rate, since the band lies well over its true edge at this k-point.", "hops": [{"hop": "from H on metal to a hydroxyl", "saddles_on_the_way": 1, "H_moves_Å": [1.6], "film's_change": {"furthest_move": "Ga by 0.79 Å", "move_over_0.5_Å": "1 Ga", "bonds_broken": "2 Ga–O", "bonds_made": "1 Ga–O"}, "saddle": {"its_unstable_mode_moves_most": "H", "hydrogen": [{"nearest_O_Å": 1.284, "next_O_Å": 2.52, "between_those_O_Å": 2.72, "nearest_O's_metals": "Ga at 1.83 Å (4 O), Ga at 2.01 Å (5 O), In at 2.32 Å (6 O)", "Bader_charge_e": 0.17}], "atoms_within_3.5_Å_of_the_moving_H_xyz": "H 0.00 0.00 0.00; O -1.01 0.73 0.32; Ga 0.77 -1.42 0.63; Ga -2.27 0.49 -0.98; O -0.01 -0.66 2.44; O 0.39 1.90 -1.67; Ga -0.91 1.10 2.29; O 1.68 2.09 0.67; O -0.70 -2.67 0.79; In -0.34 2.94 0.08; In 2.41 1.48 -1.22; O 2.37 -1.99 1.35; O -3.00 -1.18 -1.32", "imaginary_wavenumber_cm⁻¹": 1202}, "end": {"hydrogen_is": "a hydroxyl", "hydrogen": [{"nearest_O_Å": 1.003, "next_O_Å": 2.52, "between_those_O_Å": 2.72, "nearest_O's_metals": "Ga at 1.85 Å (4 O), Ga at 2.13 Å (5 O), In at 2.47 Å (6 O)", "Bader_charge_e": 0.53}], "trapped_electrons": {"of_the_highest_filled_level": "Ga with 3 O has 29% (and gains 0.91 e)"}}, "end_over_the_start_eV": {"r²SCAN": 0.9, "HSE06": 0.89, "DD-PBE0": 0.94, "HISS": 1.11}, "barrier_eV": {"r²SCAN": 1.25, "HSE06": 1.31, "DD-PBE0": 1.36, "HISS": 1.53, "HSE06, relaxed": 1.31}, "barrier's_range_across_methods": {"eV": 0.29, "percent_of_their_mean": 21}, "zero-point_change_eV": -0.07, "rates": {"100 °C": {"prefactor_THz": 490.0, "log10_of_the_rate_per_second": {"r²SCAN": -2.1, "HSE06": -3.0, "DD-PBE0": -3.7, "HISS": -6.0, "HSE06, relaxed": -2.9}, "range_in_decades": 3.9, "H's_rate_over_D's": 3.3}, "250 °C": {"prefactor_THz": 190.0, "log10_of_the_rate_per_second": {"r²SCAN": 2.3, "HSE06": 1.6, "DD-PBE0": 1.1, "HISS": -0.5, "HSE06, relaxed": 1.7}, "range_in_decades": 2.8, "H's_rate_over_D's": 2.1}, "400 °C": {"prefactor_THz": 130.0, "log10_of_the_rate_per_second": {"r²SCAN": 4.8, "HSE06": 4.3, "DD-PBE0": 3.9, "HISS": 2.6, "HSE06, relaxed": 4.3}, "range_in_decades": 2.2, "H's_rate_over_D's": 1.8}}, "notes": ["At the end, relaxing in HSE06 led to another structure, with a move of 0.9 Å, so that has no value."]}, {"hop": "from H on metal to a hydroxyl", "saddles_on_the_way": 1, "H_moves_Å": [2.15], "film's_change": {"furthest_move": "In by 1.21 Å", "move_over_0.5_Å": "1 In", "bonds_broken": "2 In–O", "bonds_made": "1 In–O"}, "saddle": {"its_unstable_mode_moves_most": "H", "hydrogen": [{"nearest_O_Å": 1.34, "next_O_Å": 2.43, "between_those_O_Å": 2.93, "nearest_O's_metals": "In at 2.08 Å (5 O), In at 2.19 Å (5 O), In at 2.44 Å (6 O)", "its_metals": "Ga at 1.79 Å (3 O), In at 2.32 Å (5 O)", "Bader_charge_e": 0.09}], "atoms_within_3.5_Å_of_the_moving_H_xyz": "H 0.00 0.00 0.00; O 0.34 1.28 0.22; Ga -0.53 -1.69 0.27; In 1.14 0.94 -1.79; O -2.41 0.30 -0.04; O -1.34 -1.16 2.02; O -0.90 1.39 -2.13; In 1.22 1.34 2.10; O 2.71 -0.20 -0.79; O 1.02 -2.54 0.91; Ga -2.26 0.63 1.84; In -1.74 2.40 -0.41; Ga 2.53 -1.93 0.01; O -0.83 1.17 2.96", "imaginary_wavenumber_cm⁻¹": 1306}, "end": {"hydrogen_is": "a hydroxyl", "hydrogen": [{"nearest_O_Å": 0.974, "next_O_Å": 2.36, "between_those_O_Å": 2.92, "nearest_O's_metals": "In at 2.07 Å (5 O), In at 2.34 Å (6 O)", "Bader_charge_e": 0.52}], "trapped_electrons": {"of_the_highest_filled_level": "Ga with 3 O has 21% (and gains 0.67 e), In with 4 O has 15% (and gains 0.47 e)", "closest_of_those_metals": "Ga–In at 2.89 Å, against 4.09 in the perfect film"}}, "end_over_the_start_eV": {"r²SCAN": 0.5, "HSE06": 0.38, "DD-PBE0": 0.41, "HISS": 0.56, "HSE06, relaxed": 0.38}, "barrier_eV": {"r²SCAN": 1.35, "HSE06": 1.43, "DD-PBE0": 1.5, "HISS": 1.72, "HSE06, relaxed": 1.42}, "barrier's_range_across_methods": {"eV": 0.38, "percent_of_their_mean": 25}, "zero-point_change_eV": -0.08, "rates": {"100 °C": {"prefactor_THz": 330.0, "log10_of_the_rate_per_second": {"r²SCAN": -3.7, "HSE06": -4.8, "DD-PBE0": -5.7, "HISS": -8.8, "HSE06, relaxed": -4.7}, "range_in_decades": 5.1, "H's_rate_over_D's": 4.4}, "250 °C": {"prefactor_THz": 89.0, "log10_of_the_rate_per_second": {"r²SCAN": 1.0, "HSE06": 0.1, "DD-PBE0": -0.5, "HISS": -2.7, "HSE06, relaxed": 0.3}, "range_in_decades": 3.6, "H's_rate_over_D's": 2.3}, "400 °C": {"prefactor_THz": 54.0, "log10_of_the_rate_per_second": {"r²SCAN": 3.6, "HSE06": 3.0, "DD-PBE0": 2.5, "HISS": 0.8, "HSE06, relaxed": 3.1}, "range_in_decades": 2.8, "H's_rate_over_D's": 1.9}}}, {"hop": "H moves among the metals", "saddles_on_the_way": 1, "H_moves_Å": [3.43], "film's_change": {"furthest_move": "O by 0.94 Å", "move_over_0.5_Å": "4 O and 1 In", "bonds_broken": "1 In–O and 2 Ga–O", "bonds_made": "1 In–O and 1 Ga–O"}, "saddle": {"its_unstable_mode_moves_most": "H", "hydrogen": [{"nearest_O_Å": 2.292, "its_metals": "In at 1.77 Å (5 O)", "Bader_charge_e": -0.37}], "atoms_within_3.5_Å_of_the_moving_H_xyz": "H 0.00 0.00 0.00; In 1.54 -0.44 -0.76; O -1.63 1.08 -1.20; O 1.18 -2.00 0.78; O -0.60 1.90 1.67; O 2.07 1.59 0.09; In -1.89 -0.99 -1.62; Ga -1.89 1.86 0.43; O 0.19 -1.24 -2.41; O -1.96 -1.92 0.40; In 1.41 1.49 2.18; Ga -0.40 -2.92 0.75; Ga -0.74 2.25 -2.25", "imaginary_wavenumber_cm⁻¹": 58}, "end": {"hydrogen_is": "H on metal", "hydrogen": [{"nearest_O_Å": 2.37, "its_metals": "In at 1.88 Å (6 O), In at 1.95 Å (6 O)", "Bader_charge_e": -0.42}]}, "end_over_the_start_eV": {"r²SCAN": 2.26, "HSE06": 2.29, "DD-PBE0": 2.32, "HISS": 2.47}, "barrier_eV": {"r²SCAN": 2.46, "HSE06": 2.53, "DD-PBE0": 2.59, "HISS": 2.82, "HSE06, relaxed": 2.52}, "barrier's_range_across_methods": {"eV": 0.36, "percent_of_their_mean": 14}, "zero-point_change_eV": -0.06, "rates": {"100 °C": {"prefactor_THz": 380.0, "log10_of_the_rate_per_second": {"r²SCAN": -18.7, "HSE06": -19.7, "DD-PBE0": -20.4, "HISS": -23.5, "HSE06, relaxed": -19.5}, "range_in_decades": 4.8, "H's_rate_over_D's": 1.2}, "250 °C": {"prefactor_THz": 300.0, "log10_of_the_rate_per_second": {"r²SCAN": -9.2, "HSE06": -9.9, "DD-PBE0": -10.5, "HISS": -12.7, "HSE06, relaxed": -9.8}, "range_in_decades": 3.4, "H's_rate_over_D's": 1.1}, "400 °C": {"prefactor_THz": 270.0, "log10_of_the_rate_per_second": {"r²SCAN": -4.0, "HSE06": -4.6, "DD-PBE0": -5.0, "HISS": -6.7, "HSE06, relaxed": -4.5}, "range_in_decades": 2.7, "H's_rate_over_D's": 1.1}}, "notes": ["At the end, relaxing in HSE06 led to another structure, with a move of 1.4 Å, so that has no value."]}]}], "note_on_the_runs": "A run of rough relaxations has up to four, with the time of all and the steps of the longest.", "run_times": ["rough r²SCAN relaxations of a search, in our DFT code, 9 runs (180 atoms): 527 to 890 s each on 4 vCPUs (AMD EPYC).", "rough r²SCAN bands, with their saddles and descents, in our DFT code, 17 runs (180 atoms): 231 to 2,430 s each on 8 vCPUs (AMD EPYC, Intel Xeon).", "rough r²SCAN bands, with their saddles and descents, in our DFT code, 5 runs (180 atoms): 743 to 2,248 s each on 4 vCPUs (AMD EPYC, Intel Xeon).", "r²SCAN saddle search and single point, in our DFT code, 4 runs (180 atoms): 376 to 692 s each on 8 vCPUs (Intel Xeon).", "single points in HSE06, DD-PBE0, HISS, with the search for lower states, in our DFT code, 6 runs (180 atoms): 42 to 59 s each on one H100.", "HSE06 saddle search and single point, in our DFT code, 3 runs (180 atoms): 34 to 43 s each on one H100.", "r²SCAN relaxation and single point, in our DFT code, 3 runs (180 atoms): 307 to 783 s each on 8 vCPUs (Intel Xeon).", "HSE06 relaxation and single point, in our DFT code, 3 runs (180 atoms): 28 to 49 s each on one H100.", "the whole cell's rough r²SCAN force constants, by finite differences, in our DFT code, 4 runs (180 atoms): 199 to 260 s each on one H100."]}